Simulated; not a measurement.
{"property": "nucleation of a metal on a surface: a small cluster, flat against heaped", "metal": "Ir", "atoms": 2, "substrate": "graphene", "series": ["Ir clusters on graphene, by the number of atoms", "Clusters of 2 atoms on graphene, by the metal", "Clusters of 2 Ir atoms, by the substrate"], "slab": "It's one free-standing layer. Its cell has 50 atoms.", "method": "Plane-wave PAW DFT in our DFT code, with a dipole correction, a 4×4 k-mesh and 0.05 eV of Gaussian smearing, from which the energies are extrapolated to none. r²SCAN+rVV10 (cutoff 570 eV) chose the structures. PBEsol (420 eV) and rev-vdW-DF2 (420 eV) relaxed those again wherever they give a value, with no wider search. Each of these has its own lattice constant. In our DFT code each final energy had a search for lower electronic states with collinear spins, which doesn't try every magnetic order. There is no spin–orbit, zero-point or thermal term, and no vibrations were calculated. The free atom is in each method's lowest state, which needn't be the real atom's.", "search": "The learned potentials PET-MAD-S v1.6.0 and PET-OMat-S v1.0.0 (with D3) and a third one relaxed 350 random, grown and altered starts, and any that split or came within 4.3 Å of its periodic image was dropped. r²SCAN+rVV10 at 450 eV on a 2×2 k-mesh shifted off Γ began to relax 16 of their low structures, and went on with 7, of which 3 had the full settings. A potential also chose some of the relaxations' steps, but every structure here ends on DFT's own forces (at most 0.06 eV/Å, or 0.08 in the other relaxed methods). In PBEsol the lone adatom is a lower one, at another site or spin than the one that is printed, from a separate search for its diffusion in the same cell. The clusters had no such search, so that is left out of the agreement on the binding's sign.", "definitions": "A cluster is heaped if an atom sits on top of others, or stands over 1.2 Å above one and clearly further from the slab, so an upright one counts. Any other is called flat, and can be tilted, puckered or even three-dimensional. Either may be a saddle. One under which a bond of the slab has parted counts apart, as reacted. Reactions, alloying and defects weren't searched for. But for their difference, the energies are of the lower of flat and heaped, and a positive binding is a gain.", "known_errors": "This method missed our own marks against measurements. In r²SCAN+rVV10, dimers' binding on metals had a median error of 47% (0.09 eV; always guessing the measured median gives 34%), too strong in 6 of 14, with the right sign in 10 of 11 changes over 0.1 eV. Lone atoms' binding, nearly all on metals, had a median error of 26% (0.53 eV; always guessing the measured median gives 15%), too strong in 21 of 26, with the right sign in 48 of 62 changes over 0.1 eV. Whether the flat cluster of six is the lower gave the observed wetting in 50 of 59 pairs, and wrongly said 'wets' in 9 and 'does not wet' in 0, while guessing that metals alone are wetted gets 50. No nitride, silica or passivated face was among these. A search of twice the effort from another seed, on 25 random pairs of this sort, ended over 0.1 eV lower for 8 of 129 structures and as much higher for 1 (by at most 1.2 eV, or 11% of that one's binding against free atoms). It found 6 forms that the first hadn't, and missed 3. With a denser mesh (and a metal one layer thicker) or a wider sheet, the binding per atom of 12 clusters of four against free atoms moved by at most 0.09 eV (2%). Heaped less flat moved by at most 0.11 eV (10% of its mean size), but for one case whose new search missed the lowest heap, by 2.0 eV.", "energies_eV": {"heaped less flat, for the whole cluster (positive if flat is lower)": {"r²SCAN+rVV10": -0.37, "PBEsol": -0.44, "rev-vdW-DF2": -0.45}, "binding per atom, against lone adatoms": {"r²SCAN+rVV10": 1.59, "PBEsol": 1.69, "rev-vdW-DF2": 1.65}, "binding of the last atom, against a lone adatom": {"r²SCAN+rVV10": 3.18, "PBEsol": 3.39, "rev-vdW-DF2": 3.3}, "energy per atom over the bulk metal": {"r²SCAN+rVV10": 4.81, "PBEsol": 4.8, "rev-vdW-DF2": 4.54}, "binding per atom, against free atoms": {"r²SCAN+rVV10": 2.77, "PBEsol": 3.57, "rev-vdW-DF2": 3.17}}, "agreement_on_the_sign": {"heaped less flat, for the whole cluster (positive if flat is lower)": "all 3 methods agree", "binding per atom, against lone adatoms": "all 2 methods agree"}, "structures_in_r²SCAN+rVV10": {"surface_cell_ang": [[12.27, 0.0], [6.14, 10.63]], "flat": {"shape": "a line", "raised_atoms": 0, "distances_between_neighbours_ang": [2.31], "each_atom's_nearest_in_the_slab_ang": ["C 2.14, C 2.14", "C 2.14, C 2.14"], "heights_over_the_clean_slab's_highest_atom_but_H_ang": [2.23, 2.23], "largest_move_of_a_slab_atom_but_H_ang": 0.23, "bader_charge_e": 0.2, "atoms'_Hirshfeld_moments_muB": [0.9, 0.9], "moment_of_the_cell_muB": 2.0, "work_function_eV": 4.58, "binding_within_the_cluster_lifted_off_and_frozen_eV": 3.92, "binding_of_that_frozen_cluster_to_the_slab_eV": 1.25, "distance_to_its_periodic_image_ang": 10.0, "atoms_from_its_middle_ang": ["Ir 0.58 1.00 0.00", "Ir -0.58 -1.00 0.00"], "nearest_slab_atoms_ang": ["C 0.02 -1.43 -2.00", "C -1.25 -0.70 -2.00", "C 1.25 0.70 -2.00", "C -0.02 1.43 -2.00", "C 1.25 -0.72 -2.16", "C -1.26 0.72 -2.16", "C 0.00 -2.86 -2.16", "C -2.48 -1.43 -2.16", "C 2.48 1.43 -2.16", "C 0.00 2.86 -2.16"]}, "heaped": {"shape": "a line", "raised_atoms": 1, "distances_between_neighbours_ang": [2.21], "each_atom's_nearest_in_the_slab_ang": ["C 4.28", "C 2.32, C 2.33, C 2.33, C 2.34, C 2.34, C 2.34"], "heights_over_the_clean_slab's_highest_atom_but_H_ang": [4.03, 1.82], "largest_move_of_a_slab_atom_but_H_ang": 0.03, "bader_charge_e": 0.06, "atoms'_Hirshfeld_moments_muB": [0.0, 0.0], "moment_of_the_cell_muB": 0.0, "work_function_eV": 4.62, "binding_within_the_cluster_lifted_off_and_frozen_eV": 4.11, "binding_of_that_frozen_cluster_to_the_slab_eV": 1.43, "distance_to_its_periodic_image_ang": 12.3, "atoms_from_its_middle_ang": ["Ir -0.02 0.00 1.11", "Ir 0.02 0.00 -1.11"], "nearest_slab_atoms_ang": ["C -1.19 -0.70 -2.95", "C -1.19 0.73 -2.95", "C 0.04 -1.42 -2.95", "C 0.04 1.44 -2.95", "C 1.28 -0.70 -2.95", "C 1.28 0.73 -2.95", "C -2.43 -1.41 -2.93", "C -2.43 1.44 -2.93", "C 0.04 -2.84 -2.93", "C 0.04 2.86 -2.93", "C 2.51 -1.41 -2.93", "C 2.51 1.44 -2.93"]}}, "lone_adatom": {"binding_against_the_free_atom_eV": {"r²SCAN+rVV10": 1.18, "PBEsol": 1.88, "rev-vdW-DF2": 1.52}, "in_r²SCAN+rVV10": {"each_atom's_nearest_in_the_slab_ang": ["C 2.06, C 2.06"], "heights_over_the_clean_slab's_highest_atom_but_H_ang": [2.18], "largest_move_of_a_slab_atom_but_H_ang": 0.25, "bader_charge_e": 0.1, "atoms'_Hirshfeld_moments_muB": [1.0], "moment_of_the_cell_muB": 1.0, "work_function_eV": 4.16}}, "free_atom's_unpaired_electrons": {"r²SCAN+rVV10": 3.0, "PBEsol": 3.0, "rev-vdW-DF2": 3.0, "r²SCAN+rVV10 in VASP": 3.0}, "bulk_metal_cohesive_energy_eV": {"r²SCAN+rVV10": 7.58, "PBEsol": 8.38, "rev-vdW-DF2": 7.71}, "clean_slab_in_r²SCAN+rVV10": {"work_function_eV": 4.27}, "run_times": ["relaxations with a learned potential, and not DFT, 5 runs (51 to 52 atoms): 1 to 6 s each on one shared H100.", "search for a cluster's structures on the learned potential PET-MAD-S v1.6.0, 2 runs (51 to 52 atoms): 93 to 145 s each on 8 vCPUs (AMD EPYC, Intel Xeon).", "search for a cluster's structures on the learned potential PET-OMat-S v1.0.0, 2 runs (51 to 52 atoms): 105 to 289 s each on 8 vCPUs (AMD EPYC).", "r²SCAN+rVV10 points of a first look at a cluster, in our DFT code, 7 runs (51 to 52 atoms): 95 to 237 s each on 8 vCPUs (AMD EPYC, Intel Xeon).", "r²SCAN+rVV10 points of a first look at a cluster (first steps chosen on PET-MAD-S v1.6.0, corrected to them), in our DFT code, 8 runs (51 to 52 atoms): 99 to 413 s each on 8 vCPUs (AMD EPYC).", "r²SCAN+rVV10 points of a first look at a cluster (first steps chosen on PET-OMat-S v1.0.0, corrected to them), in our DFT code, 8 runs (51 to 52 atoms): 98 to 265 s each on 8 vCPUs (AMD EPYC).", "r²SCAN+rVV10 points that relax a cluster (first steps chosen on PET-MAD-S v1.6.0, corrected to them), in our DFT code, 5 runs (51 to 52 atoms): 53 to 591 s each on 8 vCPUs (AMD EPYC).", "r²SCAN+rVV10 points that relax a cluster, in our DFT code (52 atoms): 199 s on 8 vCPUs (AMD EPYC).", "r²SCAN+rVV10 points that relax a cluster (first steps chosen on PET-OMat-S v1.0.0, corrected to them), in our DFT code, 3 runs (51 to 52 atoms): 209 to 1,223 s each on 8 vCPUs (AMD EPYC).", "r²SCAN+rVV10 points that relax a cluster, with the search for lower states (first steps chosen on PET-MAD-S v1.6.0, corrected to them), in our DFT code, 2 runs (52 atoms): 605 to 4,266 s each on 16 vCPUs (AMD EPYC).", "r²SCAN+rVV10 points that relax a cluster, with the search for lower states (first steps chosen on PET-OMat-S v1.0.0, corrected to them), in our DFT code, 2 runs (51 to 52 atoms): 290 to 4,261 s each on 16 vCPUs (AMD EPYC).", "PBEsol points that relax a cluster, with the search for lower states (first steps chosen on PET-MAD-S v1.6.0, corrected to them), in our DFT code (52 atoms): 179 s on 16 vCPUs (AMD EPYC).", "rev-vdW-DF2 points that relax a cluster, with the search for lower states (first steps chosen on PET-MAD-S v1.6.0, corrected to them), in our DFT code (52 atoms): 200 s on 16 vCPUs (AMD EPYC).", "r²SCAN+rVV10 single points of a cluster lifted off its slab, with the search for lower states, in our DFT code, 2 runs (2 atoms): 120 to 179 s each on 8 vCPUs (AMD EPYC).", "PBEsol points that relax a cluster, with the search for lower states (first steps chosen on PET-OMat-S v1.0.0, corrected to them), in our DFT code (52 atoms): 307 s on 16 vCPUs (AMD EPYC).", "rev-vdW-DF2 points that relax a cluster, with the search for lower states (first steps chosen on PET-OMat-S v1.0.0, corrected to them), in our DFT code (52 atoms): 514 s on 16 vCPUs (AMD EPYC).", "r²SCAN+rVV10 scan of a sheet's lattice constant in our DFT code (2 atoms): 6 s on 8 vCPUs (AMD EPYC).", "r²SCAN+rVV10 relaxation of a clean slab in our DFT code (50 atoms): 83 s on 16 vCPUs (AMD EPYC).", "test of whether clusters break a slab's bonds, on the learned potential PET-MAD-S v1.6.0 (54 atoms): 112 s on 4 vCPUs (AMD EPYC).", "test of whether clusters break a slab's bonds, on the learned potential PET-OMat-S v1.0.0 (54 atoms): 61 s on 4 vCPUs (AMD EPYC).", "r²SCAN+rVV10 points that relax a cluster, with the search for lower states, in our DFT code (51 atoms): 316 s on 16 vCPUs (AMD EPYC).", "PBEsol scan of a sheet's lattice constant in our DFT code (2 atoms): 5 s on 8 vCPUs (AMD EPYC).", "PBEsol relaxation of a clean slab in our DFT code, 2 runs (50 atoms): 5 to 56 s each on 16 vCPUs (AMD EPYC).", "PBEsol points that relax a cluster, with the search for lower states, in our DFT code (51 atoms): 148 s on 16 vCPUs (AMD EPYC).", "rev-vdW-DF2 scan of a sheet's lattice constant in our DFT code (2 atoms): 8 s on 8 vCPUs (AMD EPYC).", "rev-vdW-DF2 relaxation of a clean slab in our DFT code, 2 runs (50 atoms): 7 to 63 s each on 16 vCPUs (AMD EPYC).", "rev-vdW-DF2 points that relax a cluster, with the search for lower states, in our DFT code (51 atoms): 100 s on 16 vCPUs (AMD EPYC).", "r²SCAN+rVV10 single point of a clean slab, with the search for lower states, in our DFT code (50 atoms): 82 s on 16 vCPUs (AMD EPYC).", "r²SCAN+rVV10 states of a free atom in our DFT code (1 atoms): 242 s on 8 vCPUs (AMD EPYC).", "r²SCAN+rVV10 relaxation of a bulk metal in our DFT code (1 atoms): 12 s on 8 vCPUs (AMD EPYC).", "PBEsol single point of a clean slab, with the search for lower states, in our DFT code (50 atoms): 43 s on 16 vCPUs (AMD EPYC).", "PBEsol states of a free atom in our DFT code (1 atoms): 30 s on 8 vCPUs (AMD EPYC).", "PBEsol relaxation of a bulk metal in our DFT code (1 atoms): 8 s on 8 vCPUs (AMD EPYC).", "rev-vdW-DF2 single point of a clean slab, with the search for lower states, in our DFT code (50 atoms): 51 s on 16 vCPUs (AMD EPYC).", "rev-vdW-DF2 states of a free atom in our DFT code (1 atoms): 164 s on 8 vCPUs (AMD EPYC).", "rev-vdW-DF2 relaxation of a bulk metal in our DFT code (1 atoms): 7 s on 8 vCPUs (AMD EPYC)."]}